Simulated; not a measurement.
{"subject": "Diffusion of Cl along the coincidence interface of Mo(110) with Ta-terminated WC-type TaN(0001)", "series": ["Solutes and the host's own atoms diffusing along the coincidence interface of Mo(110) with Ta-terminated WC-type TaN(0001), in which the moving element changes", "Diffusion of Cl along interfaces of Mo (bcc), in which the liner or cap changes"], "method": "Plane-wave PAW r²SCAN, at a cutoff of 510 eV, with no spin–orbit coupling, zero-point energy, tunnelling or entropy. The periodic cell has 188 sites and one defect, 7.7 Å from its images. Its size is fixed, as are the atoms at its second interface, 13.5 Å away through the Mo and 11.1 Å on the other side. The perfect crystal's cell has 128 sites, and meshes that are about as dense. A learned potential proposed the defect's forms and the hops between them, some of several atoms at once, from 4.5 Å into the Mo, where heights are negative, to 1.0 Å beyond the interface. The guest wasn't tried on the sites of the TaN or inside that, where it may lie lower. An optimiser of ours then relaxed on r²SCAN's forces the forms that might be lowest, and the forms and saddles of the lowest routes, aiming at 0.03 eV/Å, on 3 k-points and with a Gaussian smearing of 0.25 eV. Those runs had no spin. For some lesser hop it found only a path that stays under the route's top, and no saddle. Hops in which atoms pass from site to site in a ring round the cell were left out. Each relaxed hop was traced from end to end, in steps that move no atom by more than about 1 Å, so a short one may have no points but its ends and its top. No frequencies were calculated. Each energy is a single point on 23 k-points, with a search for lower electronic states, extrapolated from a smearing of 0.15 eV. There the program solves a few k-points and interpolates to the rest, and the search's trials take a coarser mesh. The other methods are such single points on r²SCAN's deciding structures, on 23 k-points, scaled to their own volume of Mo: PBEsol (480 eV, lengths × 0.9932) and RPBE (480 eV, lengths × 1.008). Lengths, charges and moments are r²SCAN's. A route is a chain of hops that carries Cl on without end, at least partly along the named direction, and its migration barrier is its highest point over that defect's lowest form. A guest and its vacancy or extra atom travel together, within about half the cell's width, so routes on which they part are left out. Each activation energy counts from the lowest state in its own cell, so where the interface binds the mover it can have a higher one than the crystal and still carry more. An activation energy adds the cost of forming that defect from the lowest state of Cl in the same cell, with the host's atoms taken from or given to the perfect crystal.", "known_errors": "In random cases without a gap, a second search, twice as hard and on another potential, changed the easiest direction's value by 0.03 eV on average (2% of the mean value), and by over 0.1 eV in 4 of 32, and the other direction's by 0.02 eV on average (1% of the mean value), and by over 0.1 eV in 3 of 32. In tests, mostly of metals' grain boundaries, a new search in a cell of about twice the area changed the easiest direction's value by 0.15 eV on average (8% of the mean value), and by over 0.1 eV in 7 of 12, and the other direction's by 0.13 eV on average (6% of the mean value), and by over 0.1 eV in 3 of 11. One ordered boundary or interface at 0 K isn't a real one, which is more disordered and has many routes.", "lab_check": "This sort missed its lab check, of activation energies along wires' interfaces. Differences between liners or caps were off by 0.39 eV, or 128% of their measured size. Real liners and caps are often amorphous, and ours are crystals.", "clean_interface": {"method": "r²SCAN", "surface_cells_of_wire_and_partner": [15, 14], "angle_between_their_shortest_lattice_vectors_deg": 0.4, "wire_strain_percent": 0, "partner_principal_strains_percent": [1.4, -0.7], "wire_thickness_A": 13.5, "partner_thickness_A": 11.0, "wire_atoms_in_a_full_layer": 15, "wire_atoms_added_at_the_interface": 0, "wires_outer_layers": [{"atoms": 15, "spacing_from_the_partners_first_layer_A": 2.37}], "pairs_across_the_interface": {"Mo-N": {"shortest_A": 3.87}, "Mo-Ta": {"shortest_A": 2.72, "within_3.89_A": {"pairs_per_nm2": 53.2, "mean_A": 3.09}}}, "work_of_separation_J_m2": 5.8, "work_of_parting_one_layer_within_the_wire_J_m2": 6.04, "found_by": "learned potentials' searches over translations and the number of the wire's atoms, with the lowest forms relaxed in r²SCAN. The orientation and termination were chosen, and the interface was kept sharp."}, "in_the_perfect_crystal": [{"defect": "Cl on a site", "searched": {"PET-MAD": {"starts": 5, "forms": 1}, "r²SCAN": {"forms": 1}}, "forms": [{"form": "A", "Cl": {"neighbours_A": {"Mo": [2.49, 2.49, 2.49, 2.49]}, "next_atom_beyond_those_A": 2.77, "Voronoi_volume_A3": 15.7, "from_the_nearest_Mo_site_A": 0.47, "Bader_charge_e": -0.8}, "over_the_lowest_form_eV": {"r²SCAN": 0.0}}], "lowest_form_over_the_lowest_state_of_Cl_here_eV": {"r²SCAN": 0.0, "PBEsol": 0.0, "RPBE": 0.0}}, {"defect": "Cl in place of Mo, with one Mo vacancy", "not_calculated": "The learned potential put this defect's forms, and any routes that it found, over 1 eV above another's."}, {"defect": "Cl as an interstitial, or on a site beside an interstitial Mo atom", "searched": {"PET-MAD": {"starts": 42, "forms": 2, "paths": 99}, "r²SCAN": {"forms": 2, "paths": 4, "further_tops_looked_at": 4}}, "forms": [{"form": "A", "Cl": {"neighbours_A": {"Mo": [2.17, 2.17, 2.17, 2.17]}, "next_atom_beyond_those_A": 2.86, "Voronoi_volume_A3": 12.3, "from_the_nearest_Mo_site_A": 1.76, "Bader_charge_e": -0.99}, "over_the_lowest_form_eV": {"r²SCAN": 0.0}}], "lowest_form_over_the_lowest_state_of_Cl_here_eV": {"r²SCAN": 2.98, "PBEsol": 3.1, "RPBE": 2.91}, "main_hops": [{"hop": 1, "between_forms": ["A", "A"], "atoms_that_move_A": [["Cl", 1.11]], "Cl_at_the_top": {"neighbours_A": {"Mo": [2.15, 2.15, 2.17, 2.38, 2.4]}, "next_atom_beyond_those_A": 2.9, "Voronoi_volume_A3": 12.5, "Bader_charge_e": -0.99}, "top_over_its_two_ends_eV": {"r²SCAN": [0.09, 0.09]}, "top_over_the_lowest_form_eV": {"r²SCAN": 0.09}}], "lowest_route_in_any_direction": {"hops_in_a_repeat": 3, "repeat_A": 2.74, "highest_hop": 1, "migration_barrier_eV": {"r²SCAN": 0.09, "PBEsol": 0.06, "RPBE": 0.08}}}], "at_the_interface": [{"defect": "Cl on a site", "searched": {"PET-MAD": {"starts": 46, "forms": 32}, "r²SCAN": {"forms": 4}}, "forms": [{"form": "A", "Cl": {"height_A": -0.64, "neighbours_A": {"Ta": [2.5, 2.56, 2.57], "Mo": [2.54, 2.54, 2.74, 3.0, 3.13]}, "next_atom_beyond_those_A": 3.22, "Voronoi_volume_A3": 16.5, "from_the_nearest_Mo_site_A": 0.81, "Bader_charge_e": -0.89}, "over_the_lowest_form_eV": {"r²SCAN": 0.0}}, {"form": "B", "Cl": {"height_A": -1.19, "neighbours_A": {"Mo": [2.45, 2.47, 2.5, 2.7], "Ta": [2.49]}, "next_atom_beyond_those_A": 3.07, "Voronoi_volume_A3": 16.4, "from_the_nearest_Mo_site_A": 0.69, "Bader_charge_e": -0.84}, "over_the_lowest_form_eV": {"r²SCAN": 0.14}}], "lowest_form_over_the_lowest_state_of_Cl_here_eV": {"r²SCAN": 0.0, "PBEsol": 0.0, "RPBE": 0.0}}, {"defect": "Cl in place of Mo, with one Mo vacancy", "not_calculated": "The learned potential put this defect's forms, and any routes that it found, over 1 eV above another's."}, {"defect": "Cl as an interstitial, or on a site beside an interstitial Mo atom", "searched": {"PET-MAD": {"starts": 332, "forms": 113, "paths": 1097}, "r²SCAN": {"forms": 23, "paths": 22, "further_tops_looked_at": 37}}, "forms": [{"form": "A", "Cl": {"height_A": -0.43, "neighbours_A": {"Mo": [2.2, 2.2, 2.39, 2.42], "Ta": [2.31, 2.34]}, "next_atom_beyond_those_A": 3.0, "Voronoi_volume_A3": 11.9, "from_the_nearest_Mo_site_A": 1.77, "Bader_charge_e": -1.25}, "over_the_lowest_form_eV": {"r²SCAN": 0.0}}, {"form": "B", "Cl": {"height_A": -0.42, "neighbours_A": {"Mo": [2.2, 2.21, 2.37, 2.45], "Ta": [2.31, 2.34]}, "next_atom_beyond_those_A": 3.01, "Voronoi_volume_A3": 11.9, "from_the_nearest_Mo_site_A": 1.67, "Bader_charge_e": -1.25}, "over_the_lowest_form_eV": {"r²SCAN": 0.03}}, {"form": "C", "Cl": {"height_A": -0.43, "neighbours_A": {"Mo": [2.2, 2.21, 2.38, 2.43], "Ta": [2.29, 2.37]}, "next_atom_beyond_those_A": 3.0, "Voronoi_volume_A3": 11.9, "from_the_nearest_Mo_site_A": 1.68, "Bader_charge_e": -1.25}, "over_the_lowest_form_eV": {"r²SCAN": 0.08}}, {"form": "D", "Cl": {"height_A": -0.43, "neighbours_A": {"Mo": [2.19, 2.22, 2.35, 2.49], "Ta": [2.29, 2.37]}, "next_atom_beyond_those_A": 3.03, "Voronoi_volume_A3": 12.0, "from_the_nearest_Mo_site_A": 1.6, "Bader_charge_e": -1.24}, "over_the_lowest_form_eV": {"r²SCAN": 0.19}}, {"form": "E", "Cl": {"height_A": -2.19, "neighbours_A": {"Mo": [2.16, 2.18, 2.19, 2.23]}, "next_atom_beyond_those_A": 2.65, "Voronoi_volume_A3": 12.2, "from_the_nearest_Mo_site_A": 1.68, "Bader_charge_e": -1.01}, "over_the_lowest_form_eV": {"r²SCAN": 2.07}}, {"form": "F", "Cl": {"height_A": -2.19, "neighbours_A": {"Mo": [2.15, 2.19, 2.25, 2.3, 2.33, 2.35]}, "next_atom_beyond_those_A": 3.38, "Voronoi_volume_A3": 11.6, "from_the_nearest_Mo_site_A": 1.45, "Bader_charge_e": -1.08}, "over_the_lowest_form_eV": {"r²SCAN": 2.1}}], "lowest_form_over_the_lowest_state_of_Cl_here_eV": {"r²SCAN": 0.76, "PBEsol": 0.58, "RPBE": 0.77}, "main_hops": [{"hop": 1, "between_forms": ["B", "one that isn't listed"], "atoms_that_move_A": [["Cl", 2.62], ["Mo", 0.88]], "Cl_at_the_top": {"height_A": -1.89, "neighbours_A": {"Mo": [2.21, 2.21, 2.24, 2.3]}, "next_atom_beyond_those_A": 2.65, "Voronoi_volume_A3": 13.5, "Bader_charge_e": -0.96}, "top_over_the_lowest_form_eV": {"r²SCAN": 2.24}}, {"hop": 2, "between_forms": ["B", "D"], "atoms_that_move_A": [["Cl", 2.85]], "Cl_at_the_top": {"height_A": -1.88, "neighbours_A": {"Mo": [2.2, 2.21, 2.25, 2.3]}, "next_atom_beyond_those_A": 2.59, "Voronoi_volume_A3": 13.4, "Bader_charge_e": -0.97}, "top_over_its_two_ends_eV": {"r²SCAN": [2.25, 2.1]}, "top_over_the_lowest_form_eV": {"r²SCAN": 2.29}}, {"hop": 3, "between_forms": ["one that isn't listed", "A"], "atoms_that_move_A": [["Cl", 3.13], ["Mo", 1.01]], "Cl_at_the_top": {"height_A": -1.93, "neighbours_A": {"Mo": [2.2, 2.21, 2.25, 2.26]}, "next_atom_beyond_those_A": 2.82, "Voronoi_volume_A3": 13.4, "Bader_charge_e": -0.97}, "top_over_the_lowest_form_eV": {"r²SCAN": 2.3}}, {"hop": 4, "between_forms": ["one that isn't listed", "one that isn't listed"], "atoms_that_move_A": [["Cl", 2.0]], "Cl_at_the_top": {"height_A": -1.82, "neighbours_A": {"Mo": [2.18, 2.19, 2.2, 2.28, 2.51, 2.8]}, "next_atom_beyond_those_A": 3.22, "Voronoi_volume_A3": 13.0, "Bader_charge_e": -0.97}, "top_over_the_lowest_form_eV": {"r²SCAN": 2.35}}, {"hop": 5, "between_forms": ["one that isn't listed", "one that isn't listed"], "atoms_that_move_A": [["Cl", 2.6]], "Cl_at_the_top": {"height_A": -2.13, "neighbours_A": {"Mo": [2.14, 2.16, 2.22, 2.33, 2.4, 2.55]}, "next_atom_beyond_those_A": 3.21, "Voronoi_volume_A3": 12.0, "Bader_charge_e": -1.04}, "top_over_the_lowest_form_eV": {"r²SCAN": 2.41}}, {"hop": 6, "between_forms": ["E", "F"], "atoms_that_move_A": [["Cl", 2.35]], "Cl_at_the_top": {"height_A": -2.23, "neighbours_A": {"Mo": [2.13, 2.14, 2.22, 2.29, 2.47, 2.53]}, "next_atom_beyond_those_A": 3.2, "Voronoi_volume_A3": 11.9, "Bader_charge_e": -1.04}, "top_over_its_two_ends_eV": {"r²SCAN": [0.39, 0.36]}, "top_over_the_lowest_form_eV": {"r²SCAN": 2.46}}], "lowest_route_along_[-111]": {"hops_in_a_repeat": 9, "repeat_A": {"[-111]": 13.64, "[1-12]": 7.72}, "highest_hop": 6, "migration_barrier_eV": {"r²SCAN": 2.46, "PBEsol": 2.61, "RPBE": 2.29}}, "lowest_route_along_[1-12]": {"hops_in_a_repeat": 5, "repeat_A": {"[-111]": 0.0, "[1-12]": 7.72}, "highest_hop": 3, "migration_barrier_eV": {"r²SCAN": 2.3, "PBEsol": 2.39, "RPBE": 2.04}}}], "result": {"in the perfect crystal": {"carried_in_r²SCAN_by": "Cl as an interstitial, or on a site beside an interstitial Mo atom", "activation_energy_eV": {"r²SCAN": 3.07, "PBEsol": 3.16, "RPBE": 2.99}}, "along [-111]": {"carried_in_r²SCAN_by": "Cl as an interstitial, or on a site beside an interstitial Mo atom", "activation_energy_eV": {"r²SCAN": 3.22, "PBEsol": 3.19, "RPBE": 3.07}}, "along [1-12]": {"carried_in_r²SCAN_by": "Cl as an interstitial, or on a site beside an interstitial Mo atom", "activation_energy_eV": {"r²SCAN": 3.06, "PBEsol": 2.97, "RPBE": 2.82}}, "segregation_energy_eV_negative_if_bound": {"r²SCAN": -0.66, "PBEsol": -0.4, "RPBE": -0.43}, "easiest_top_over_the_lowest_state_in_the_perfect_crystal_eV": {"r²SCAN": 2.39, "PBEsol": 2.57, "RPBE": 2.38}, "easiest_direction_less_the_perfect_crystal_eV": {"r²SCAN": -0.01, "PBEsol": -0.2, "RPBE": -0.18}, "agreement": "In PBEsol and RPBE the activation energy is lower along the interface. In r²SCAN the difference is within 0.05 eV of zero. They span 0.19 eV, or 95% of the largest.", "with_the_segregation_energy_counted": {"about": "That difference plus the segregation energy is the change in the activation energy of the flux of Cl, while it's dilute and in equilibrium with the perfect crystal. A strongly bound one soon fills its sites, and then gains less.", "easiest_direction_less_the_perfect_crystal_eV": {"r²SCAN": -0.68, "PBEsol": -0.6, "RPBE": -0.61}, "agreement": "The methods agree on the sign. In r²SCAN, PBEsol and RPBE that flux has a lower activation energy along the interface. They span 0.08 eV, or 12% of the largest."}, "log10_rates": {"about": "The common logarithm of (kT/h) exp(−E/kT), per second, with that activation energy as E. The prefactor is assumed, and entropies and correlation are left out, so it may be off by a few powers of ten.", "at_100_C": {"easiest direction": {"r²SCAN": -28.4, "PBEsol": -27.2, "RPBE": -25.2, "spread": 3.2}, "perfect crystal": {"r²SCAN": -28.6, "PBEsol": -29.8, "RPBE": -27.5, "spread": 2.3}}, "at_400_C": {"easiest direction": {"r²SCAN": -9.8, "PBEsol": -9.1, "RPBE": -8.0, "spread": 1.8}, "perfect crystal": {"r²SCAN": -9.8, "PBEsol": -10.5, "RPBE": -9.2, "spread": 1.3}}}}, "structures": {"of": "Cl as an interstitial, or on a site beside an interstitial Mo atom, at the interface, relaxed in r²SCAN", "cell_A": [[0.0, 7.7175, 0.0], [-13.6428, 0.0, 0.0], [-0.8689, -1.413, 24.5561]], "interface_at_z_A": 12.28, "symbols": "N N N N N N N N N N N N N N Ta Ta Ta Ta Ta Ta Ta Ta Ta Ta Ta Ta Ta Ta Mo Mo Mo Mo Mo Mo Mo Mo Mo Mo Mo Mo Mo Mo Mo Ta Ta Ta Ta Ta Ta Ta Ta Ta Ta Ta Ta Ta Ta N N N N N N N N N N N N N N Ta Ta Ta Ta Ta Ta Ta Ta Ta Ta Ta Ta Ta Ta N N N N N N N N N N N N N N Ta Ta Ta Ta Ta Ta Ta Ta Ta Ta Ta Ta Ta Ta Mo Mo Mo Mo Mo Mo Mo Mo Mo Mo Mo Mo Mo Mo Mo Mo Mo Mo Mo Mo Mo Mo Mo Mo Mo Mo Mo Mo Mo Mo Mo Mo Mo Mo Mo Mo Mo Mo Mo Mo Mo Mo Mo Mo Mo Mo Mo Mo Mo Mo Mo Mo Mo Mo Mo Mo Mo Mo Mo Mo Mo Mo Mo Mo Mo Mo Mo Mo Mo Mo Mo Mo Mo Mo Mo Cl", "lowest_form_A": [[12.66, -4.96, 20.65], [9.75, -4.38, 20.65], [6.84, -3.89, 20.66], [3.92, -3.42, 20.68], [0.98, -2.83, 20.67], [11.69, -2.18, 20.65], [8.79, -1.64, 20.65], [5.87, -8.88, 20.66], [2.94, -8.38, 20.68], [0.0, -7.75, 20.65], [10.72, -7.13, 20.65], [7.82, -6.62, 20.65], [4.9, -6.15, 20.67], [1.96, -5.61, 20.68], [12.35, -6.58, 22.11], [9.42, -5.96, 22.14], [6.52, -5.57, 22.13], [3.61, -5.16, 22.14], [0.66, -4.51, 22.12], [11.37, -3.78, 22.12], [8.45, -3.24, 22.14], [5.56, -2.87, 22.14], [2.63, -2.4, 22.14], [-0.32, -1.69, 22.12], [10.4, -8.71, 22.13], [7.48, -8.26, 22.13], [4.59, -7.88, 22.14], [1.64, -7.33, 22.13], [1.03, -1.68, 24.53], [0.11, -6.86, 24.51], [-0.8, -4.3, 24.51], [3.75, -1.59, 24.49], [2.85, -6.74, 24.52], [1.95, -4.21, 24.54], [6.5, -1.71, 24.45], [5.58, -6.8, 24.46], [4.66, -4.19, 24.46], [9.23, -1.82, 24.5], [8.32, -6.94, 24.47], [7.41, -4.33, 24.46], [11.92, -1.76, 24.55], [11.88, -5.52, 0.0], [10.12, -4.39, 24.54], [12.33, -6.53, 13.56], [9.42, -5.96, 13.46], [6.51, -5.53, 13.46], [3.62, -5.12, 13.46], [0.67, -4.56, 13.48], [11.35, -3.8, 13.49], [8.44, -3.24, 13.46], [5.55, -2.83, 13.46], [2.63, -2.39, 13.46], [-0.3, -1.82, 13.55], [10.37, -1.01, 13.48], [7.48, -8.22, 13.46], [4.58, -7.84, 13.46], [1.68, -7.34, 13.47], [12.67, -4.96, 14.98], [9.74, -4.38, 14.95], [6.84, -3.88, 14.94], [3.92, -3.4, 14.93], [1.0, -2.85, 14.95], [11.68, -2.2, 14.98], [8.79, -1.62, 14.94], [5.87, -1.15, 14.94], [2.95, -8.37, 14.92], [0.0, -7.77, 14.94], [10.72, -7.13, 14.97], [7.81, -6.61, 14.94], [4.9, -6.14, 14.93], [1.97, -5.62, 14.92], [12.35, -6.64, 16.38], [9.42, -6.06, 16.36], [6.51, -5.54, 16.36], [3.59, -5.03, 16.36], [0.66, -4.47, 16.37], [11.37, -3.86, 16.38], [8.45, -3.31, 16.36], [5.54, -2.8, 16.36], [2.61, -2.28, 16.36], [-0.32, -1.69, 16.38], [10.4, -1.1, 16.37], [7.48, -8.28, 16.36], [4.56, -7.78, 16.36], [1.64, -7.24, 16.36], [12.68, -4.98, 17.81], [9.75, -4.41, 17.8], [6.83, -3.89, 17.8], [3.91, -3.38, 17.8], [0.99, -2.81, 17.81], [11.7, -2.21, 17.81], [8.78, -1.66, 17.8], [5.86, -1.15, 17.8], [2.94, -8.34, 17.8], [0.01, -7.76, 17.8], [10.72, -7.17, 17.81], [7.81, -6.63, 17.8], [4.89, -6.12, 17.8], [1.96, -5.58, 17.8], [12.35, -6.63, 19.24], [9.43, -6.06, 19.24], [6.51, -5.55, 19.24], [3.58, -5.04, 19.25], [0.66, -4.46, 19.25], [11.38, -3.86, 19.24], [8.45, -3.31, 19.24], [5.53, -2.81, 19.24], [2.61, -2.28, 19.25], [-0.32, -1.69, 19.25], [10.4, -8.82, 19.24], [7.48, -8.29, 19.24], [4.56, -7.79, 19.25], [1.64, -7.24, 19.25], [0.99, -1.58, 2.2], [0.08, -6.74, 2.21], [12.82, -4.18, 2.19], [3.72, -1.56, 2.16], [2.81, -6.71, 2.17], [1.9, -4.14, 2.19], [6.45, -1.57, 2.13], [5.54, -6.71, 2.13], [4.64, -4.13, 2.15], [9.16, -1.6, 2.14], [8.26, -6.74, 2.13], [7.35, -4.16, 2.12], [11.9, -1.61, 2.18], [10.98, -6.76, 2.17], [10.07, -4.18, 2.16], [0.08, -2.87, 4.39], [12.8, -0.3, 4.39], [11.89, -5.45, 4.38], [2.82, -2.86, 4.39], [1.91, -0.3, 4.39], [1.0, -5.45, 4.38], [5.54, -2.86, 4.37], [4.63, -0.29, 4.38], [3.73, -5.44, 4.38], [8.25, -2.88, 4.36], [7.34, -0.3, 4.36], [6.44, -5.44, 4.37], [10.98, -2.88, 4.37], [10.07, -0.31, 4.37], [9.16, -5.46, 4.37], [12.81, -4.16, 6.58], [11.89, -1.6, 6.59], [10.97, -6.75, 6.6], [1.91, -4.14, 6.59], [1.0, -1.58, 6.61], [0.08, -6.73, 6.6], [4.63, -4.15, 6.62], [3.73, -1.57, 6.62], [2.82, -6.72, 6.61], [7.34, -4.17, 6.62], [6.44, -1.59, 6.62], [5.54, -6.73, 6.62], [10.06, -4.19, 6.58], [9.14, -1.6, 6.59], [8.24, -6.75, 6.61], [11.9, -5.49, 8.79], [10.93, -2.96, 8.73], [10.06, -8.08, 8.81], [1.04, -5.38, 8.75], [0.07, -2.86, 8.79], [12.8, -8.03, 8.78], [3.75, -5.4, 8.85], [2.83, -2.83, 8.85], [1.92, -7.98, 8.82], [6.44, -5.46, 8.87], [5.54, -2.86, 8.88], [4.64, -8.0, 8.87], [9.15, -5.51, 8.82], [8.23, -2.93, 8.84], [7.34, -8.05, 8.86], [10.91, -6.82, 10.98], [10.03, -4.32, 11.02], [9.11, -1.73, 11.05], [0.35, -6.42, 10.93], [12.8, -4.2, 11.02], [11.65, -1.95, 10.93], [2.88, -6.6, 11.06], [1.94, -4.0, 11.05], [1.04, -1.53, 10.99], [5.56, -6.72, 11.12], [4.64, -4.09, 11.12], [3.72, -1.47, 11.11], [8.26, -6.86, 11.08], [7.36, -4.25, 11.11], [6.45, -1.62, 11.12], [12.79, -8.02, 11.85]], "top_of_the_easiest_route_A": [[12.66, -4.96, 20.65], [9.75, -4.38, 20.65], [6.84, -3.89, 20.66], [3.92, -3.42, 20.68], [0.98, -2.83, 20.67], [11.69, -2.18, 20.65], [8.79, -1.64, 20.65], [5.87, -8.88, 20.66], [2.94, -8.38, 20.68], [0.0, -7.75, 20.65], [10.72, -7.13, 20.65], [7.82, -6.62, 20.65], [4.9, -6.15, 20.67], [1.96, -5.61, 20.68], [12.35, -6.58, 22.11], [9.42, -5.96, 22.14], [6.52, -5.57, 22.13], [3.61, -5.16, 22.14], [0.66, -4.51, 22.12], [11.37, -3.78, 22.12], [8.45, -3.24, 22.14], [5.56, -2.87, 22.14], [2.63, -2.4, 22.14], [-0.32, -1.69, 22.12], [10.4, -8.71, 22.13], [7.48, -8.26, 22.13], [4.59, -7.88, 22.14], [1.64, -7.33, 22.13], [1.03, -1.68, 24.53], [0.11, -6.86, 24.51], [-0.8, -4.3, 24.51], [3.75, -1.59, 24.49], [2.85, -6.74, 24.52], [1.95, -4.21, 24.54], [6.5, -1.71, 24.45], [5.58, -6.8, 24.46], [4.66, -4.19, 24.46], [9.23, -1.82, 24.5], [8.32, -6.94, 24.47], [7.41, -4.33, 24.46], [11.92, -1.76, 24.55], [11.88, -5.52, 0.0], [10.12, -4.39, 24.54], [12.32, -6.61, 13.49], [9.41, -5.93, 13.47], [6.51, -5.52, 13.47], [3.62, -5.14, 13.47], [0.64, -4.49, 13.48], [11.38, -3.81, 13.52], [8.47, -3.21, 13.45], [5.56, -2.84, 13.46], [2.66, -2.41, 13.53], [-0.34, -1.69, 13.51], [10.34, -0.99, 13.54], [7.46, -8.21, 13.46], [4.58, -7.85, 13.46], [1.63, -7.26, 13.52], [12.67, -4.97, 14.96], [9.75, -4.37, 14.96], [6.85, -3.87, 14.94], [3.94, -3.41, 14.95], [0.98, -2.82, 14.95], [11.69, -2.19, 14.98], [8.77, -1.62, 14.97], [5.87, -1.15, 14.94], [2.94, -8.36, 14.94], [-0.0, -7.76, 14.96], [10.73, -7.11, 14.98], [7.81, -6.6, 14.95], [4.9, -6.14, 14.94], [1.96, -5.6, 14.94], [12.35, -6.63, 16.37], [9.43, -6.05, 16.37], [6.51, -5.54, 16.36], [3.59, -5.03, 16.36], [0.66, -4.46, 16.37], [11.38, -3.86, 16.38], [8.45, -3.3, 16.36], [5.54, -2.8, 16.36], [2.61, -2.27, 16.38], [-0.32, -1.69, 16.37], [10.4, -1.09, 16.38], [7.48, -8.28, 16.36], [4.56, -7.78, 16.36], [1.64, -7.23, 16.38], [12.68, -4.98, 17.81], [9.75, -4.41, 17.81], [6.84, -3.89, 17.8], [3.91, -3.37, 17.81], [0.98, -2.8, 17.81], [11.7, -2.21, 17.81], [8.78, -1.66, 17.81], [5.86, -1.15, 17.8], [2.94, -8.33, 17.81], [0.01, -7.75, 17.81], [10.73, -7.16, 17.81], [7.81, -6.63, 17.8], [4.89, -6.12, 17.8], [1.96, -5.57, 17.81], [12.35, -6.63, 19.24], [9.43, -6.06, 19.24], [6.51, -5.55, 19.24], [3.58, -5.04, 19.25], [0.66, -4.46, 19.25], [11.38, -3.86, 19.24], [8.45, -3.31, 19.24], [5.53, -2.81, 19.25], [2.61, -2.28, 19.25], [-0.32, -1.68, 19.25], [10.4, -8.81, 19.25], [7.48, -8.29, 19.24], [4.56, -7.79, 19.25], [1.64, -7.23, 19.25], [0.98, -1.59, 2.2], [0.08, -6.74, 2.2], [12.81, -4.18, 2.18], [3.72, -1.56, 2.15], [2.81, -6.72, 2.17], [1.9, -4.15, 2.19], [6.45, -1.58, 2.12], [5.54, -6.72, 2.13], [4.64, -4.14, 2.14], [9.16, -1.61, 2.14], [8.26, -6.74, 2.12], [7.35, -4.16, 2.12], [11.9, -1.62, 2.17], [10.98, -6.76, 2.16], [10.07, -4.18, 2.15], [0.08, -2.88, 4.38], [12.8, -0.32, 4.38], [11.88, -5.47, 4.37], [2.82, -2.88, 4.38], [1.91, -0.31, 4.38], [1.0, -5.46, 4.38], [5.54, -2.88, 4.36], [4.63, -0.3, 4.37], [3.73, -5.45, 4.37], [8.25, -2.88, 4.35], [7.34, -0.31, 4.35], [6.44, -5.45, 4.36], [10.97, -2.9, 4.37], [10.06, -0.32, 4.36], [9.15, -5.46, 4.35], [12.8, -4.2, 6.56], [11.88, -1.61, 6.58], [10.95, -6.74, 6.56], [1.93, -4.19, 6.57], [1.0, -1.6, 6.58], [0.08, -6.74, 6.57], [4.62, -4.17, 6.61], [3.72, -1.6, 6.61], [2.82, -6.75, 6.61], [7.35, -4.19, 6.6], [6.44, -1.6, 6.6], [5.53, -6.74, 6.6], [10.06, -4.18, 6.59], [9.15, -1.6, 6.59], [8.25, -6.75, 6.6], [11.88, -5.46, 8.79], [10.93, -2.94, 8.8], [10.03, -8.06, 8.82], [1.01, -5.5, 8.81], [0.15, -3.02, 8.64], [12.71, -7.96, 8.67], [3.74, -5.45, 8.84], [2.86, -2.88, 8.86], [1.95, -8.01, 8.83], [6.44, -5.47, 8.85], [5.56, -2.91, 8.83], [4.65, -8.01, 8.82], [9.15, -5.5, 8.82], [8.23, -2.93, 8.8], [7.32, -8.03, 8.82], [10.91, -6.82, 11.04], [10.03, -4.3, 11.0], [8.97, -1.63, 11.0], [0.07, -6.66, 11.06], [12.81, -4.34, 11.06], [11.35, -1.81, 11.36], [2.85, -6.64, 11.07], [1.96, -4.14, 11.04], [1.56, -1.45, 11.42], [5.55, -6.74, 11.11], [4.67, -4.16, 11.11], [3.94, -1.6, 11.04], [8.23, -6.81, 11.08], [7.37, -4.24, 11.1], [6.45, -1.63, 11.11], [-0.34, 6.08, 10.35]]}, "run_times": ["search for forms and paths on the learned potential PET-MAD, 27 runs (127 to 189 atoms): 2 to 3,501 s each on 8 vCPUs (AMD EPYC, AMD EPYC 9755, Intel Xeon).", "search for forms and paths on the learned potential PET-MAD, 4 runs (187 to 189 atoms): 2 to 7,544 s each on 16 vCPUs (AMD EPYC, AMD EPYC 9755, Intel Xeon).", "r²SCAN relaxations of forms, paths and saddles in the DFT code, 57 runs (188 to 189 atoms): 242 to 8,935 s each on 16 vCPUs (AMD EPYC, AMD EPYC 9755, Intel Xeon, Intel Xeon 6975P-C).", "r²SCAN single point, with a search for lower electronic states, in the DFT code, 14 runs (188 to 189 atoms): 59 to 84 s each on one H100.", "PBEsol stresses of the perfect crystal, for its lattice, in the DFT code (1 atoms): 5 s on 16 vCPUs (AMD EPYC).", "PBEsol single point, with a search for lower electronic states, in the DFT code, 8 runs (188 to 189 atoms): 30 to 48 s each on one H100.", "RPBE stresses of the perfect crystal, for its lattice, in the DFT code (1 atoms): 4 s on 16 vCPUs (AMD EPYC).", "RPBE single point, with a search for lower electronic states, in the DFT code, 8 runs (188 to 189 atoms): 30 to 49 s each on one H100.", "r²SCAN relaxations of forms, paths and saddles in the DFT code, 27 runs (189 atoms): 13 to 216 s each on one H100.", "force constants on the learned potential PET-MAD, from which DFT's optimiser starts, 10 runs (189 atoms): 65 to 89 s each on 8 vCPUs (AMD EPYC 9755).", "r²SCAN single point, with a search for lower electronic states, in the DFT code (188 atoms): 62 s on one H200.", "PBEsol single point, with a search for lower electronic states, in the DFT code (188 atoms): 27 s on one H200.", "RPBE single point, with a search for lower electronic states, in the DFT code (188 atoms): 40 s on one H200.", "r²SCAN relaxations of forms, paths and saddles in the DFT code, 10 runs (128 to 129 atoms): 244 to 3,765 s each on 8 vCPUs (AMD EPYC, AMD EPYC 9755, Intel Xeon).", "r²SCAN single point, with a search for lower electronic states, in the DFT code, 4 runs (128 to 129 atoms): 344 to 752 s each on 16 vCPUs (AMD EPYC, Intel Xeon).", "PBEsol single point, with a search for lower electronic states, in the DFT code, 4 runs (128 to 129 atoms): 217 to 581 s each on 16 vCPUs (AMD EPYC, AMD EPYC 9R45, Intel Xeon).", "RPBE single point, with a search for lower electronic states, in the DFT code, 4 runs (128 to 129 atoms): 160 to 485 s each on 16 vCPUs (AMD EPYC, Intel Xeon)."]}